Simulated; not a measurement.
{"material": "P3₁21 Te(10-10) on P4₂/nmc HfO₂(001)", "family": "junctions of semiconductors and insulators", "design": {"substrate": "HfO2 P4_2/nmc", "film": "Te", "fit": 1}, "method": "One abrupt interface between two stoichiometric slabs in vacuum, at 0 K, with the film strained to the substrate. Indices are on the axes of each space group's standard setting. Each crystal was relaxed beforehand in r²SCAN+rVV10 in VASP. The learned potential PET-MAD ranked its faces and endings, and with D3 chose the arrangement, and but for magnetic metals and some other magnets set the film's thinning and inner displacements and each slab's far face, which DFT holds as they are. r²SCAN+rVV10 in our DFT code (PAW, 480 eV, dipole correction) relaxed up to 6 Å on each side of the interface, and the same atoms of each slab alone, for up to three pairs of endings. The values are those of the pair with the highest work of separation less the cost of its two cuts, which is the potential's less what the bare slabs gain in DFT. Band edges are those of the unstrained bulk crystals in HSE06, plus any spin–orbit shift, lined up by the atoms' potentials in each slab's middle, and followed to the interface along any field there. The spin–orbit shifts of Te are HSE06's own, on that build. They're how far the whole zone's edges move, against the mean potential, when the coupling is turned on. The spin–orbit shifts of HfO₂ are from r²SCAN in VASP. A bare slab's levels follow its field only until a band edge reaches the Fermi level, but the dipole follows it all the way, as the joined cell's levels do.", "check_against_measurements": {"summary": "The valence offsets were compared with published measurements on 103 pairs, whatever face was measured, and the conduction offsets on 40, many of them derived from measured gaps. They were 0.91 and 0.93 eV off (root mean square). Half of the valence offsets were within 0.38 eV, but 19 missed by over 1 eV, and the worst by 3.9 eV. Sorted afterwards, those with a face that is said to be made neutral by a partly filled plane, or with a warning of a field, did no better than predicting no change, and those with a gap of over 6 eV were about 1.2 eV off. The work and the dipole are unchecked. About a fifth of the library was added after this comparison: most of its magnets, ordered alloys and semimetals, every crystal of over 24 atoms, and those with Pr, Nd or a noble gas.", "properties": {"valence offset": {"bar": "missed, with a mean error in a change of 0.92 eV, against a bar of 0.35 and 1.76 for predicting no change", "least_change_taken_as_resolved": "0.95 eV"}, "conduction offset": {"bar": "missed, with a mean error in a change of 0.70 eV, against a bar of 0.35 and 1.42 for predicting no change", "least_change_taken_as_resolved": "0.95 eV"}}}, "warnings": ["Nothing tests how far the two crystals would react in time, or whether this interface could be grown. Other faces, endings or oxygen contents can give very different values."], "caution": "Some of these results are doubtful; see the notes after them.", "substrate": {"formula": "HfO2", "space_group": "P4_2/nmc", "lattice_lengths_A": [3.564, 3.564, 5.152], "face": "(001)", "cells_in_the_ending": 1, "outer_planes_before_relaxing": "O, Hf at 1.0 Å, O at 2.1 Å, O at 2.6 Å", "on_the_relaxed_bare_face": "each element's outermost atom lies at a depth of 0.0 Å for O and 0.9 Å for Hf", "hse06_gap_eV": 6.3, "r2scan_rvv10_gap_without_spin_orbit_coupling_eV": 5.16, "spin_orbit_coupling_included": true, "bare_ionisation_energy_eV": 9.06, "bare_electron_affinity_eV": 2.75}, "film": {"formula": "Te", "space_group": "P3_121", "lattice_lengths_A": [4.467, 4.467, 5.95], "face": "(10-10)", "cells_in_the_ending": 1, "outer_planes_before_relaxing": "Te, Te at 1.0 Å, Te at 2.1 Å", "note": "The lattice lengths are the unstrained crystal's, and the bare levels the strained film's.", "hse06_gap_eV": 0.36, "r2scan_rvv10_gap_without_spin_orbit_coupling_eV": 0.34, "spin_orbit_coupling_included": true, "bare_ionisation_energy_eV": null, "bare_electron_affinity_eV": null}, "fit": "4 cells of Te(10-10) on 8 of HfO₂(001), with [1-21-3] along [100], in 101.6 Å² and 240 atoms; the film is strained by +0.3% and −4.7% in the plane and +3.9% along its normal", "values": {"valence_offset_eV": 4.0, "conduction_offset_eV": -1.95, "work_of_separation_J_per_m2": 0.31, "shortest_distance_across_A": 3.0, "interface_dipole_eV": -0.34, "alignment": "straddling (type I), with the lower conduction edge in Te and the higher valence edge in Te"}, "standard_errors": {}, "definitions": {"valence_offset_eV": "The film's valence edge less the substrate's.", "conduction_offset_eV": "The film's conduction edge less the substrate's.", "work_of_separation_J_per_m2": "The energy to part the interface into two relaxed slabs, with the film still strained.", "shortest_distance_across_A": "The shortest distance between an atom of the substrate and one of the film.", "interface_dipole_eV": "How far joining raises the film's levels against the substrate's, from where a common vacuum level puts them."}, "search": ["the learned potential PET-MAD, with D3's dispersion, relaxed 32 placings, and has a work of separation of 0.33 J/m² for this one", "HfO₂ ends, before relaxing and in one cell of its face, in O, Hf at 1.0 Å, O at 2.1 Å, O at 2.6 Å", "Te ends, before relaxing and in one cell of its face, in Te, Te at 1.0 Å, Te at 2.1 Å", "Te is chiral, and the search may have laid it in either hand"], "other_endings": [], "bonding": "shortest distance across 3.00 Å (Te–O, the film's atom first); contacts within 1.17 times their covalent radii and 0.7 Å of both atoms' shortest: Te–Hf 1.0 per nm² at 3.53 Å", "structure": {"cell_A": [[-7.128, 0.0, 0.0], [-3.564, -14.257, 0.0], [0.0, 0.0, 56.0]], "symbols": "O Hf O O Hf O O Hf O O Hf O O Hf O O Hf O O Hf O O Hf O O Hf O O Hf O O Hf O O Hf O O Hf O O Hf O O Hf O O Hf O O Hf O O Hf O O Hf O O Hf O O Hf O O Hf O O Hf O O Hf O O Hf O O Hf O O Hf O O Hf O O Hf O O Hf O O Hf O O Hf O O Hf O O Hf O O Hf O O Hf O O Hf O O Hf O O Hf O O Hf O O Hf O O Hf O O Hf O O Hf O O Hf O O Hf O O Hf O O Hf O O Hf O O Hf O O Hf O O Hf O O Hf O O Hf O O Hf O O Hf O Te Te Te Te Te Te Te Te Te Te Te Te Te Te Te Te Te Te Te Te Te Te Te Te Te Te Te Te Te Te Te Te Te Te Te Te Te Te Te Te Te Te Te Te Te Te Te Te Te Te Te Te Te Te Te Te Te Te Te Te Te Te Te Te Te Te Te Te Te Te Te Te", "substrate_atoms": 168, "positions_from_the_learned_potential_A": [[-5.37, -10.69, 6.84], [-5.37, -8.9, 7.79], [-7.15, -8.9, 8.72], [-5.37, -10.69, 9.45], [-7.15, -10.69, 10.43], [-7.13, -8.91, 11.42], [-5.34, -10.69, 12.02], [-5.35, -8.91, 13.04], [-7.13, -8.91, 14.07], [-5.35, -10.69, 14.57], [-7.13, -10.69, 15.61], [-7.13, -8.91, 16.65], [-5.35, -10.69, 17.15], [-5.35, -8.91, 18.19], [-7.13, -8.89, 19.23], [-5.36, -10.67, 19.8], [-7.13, -10.69, 20.78], [-7.35, -8.91, 21.78], [-5.68, -10.66, 22.55], [-6.02, -8.92, 23.52], [-7.79, -8.87, 24.45], [-5.37, -7.12, 6.84], [-5.37, -5.34, 7.79], [-7.15, -5.34, 8.72], [-5.37, -7.12, 9.45], [-7.15, -7.13, 10.43], [-7.13, -5.35, 11.42], [-5.34, -7.13, 12.02], [-5.35, -5.35, 13.04], [-7.13, -5.35, 14.07], [-5.35, -7.13, 14.57], [-7.13, -7.13, 15.61], [-7.13, -5.35, 16.65], [-5.35, -7.13, 17.15], [-5.35, -5.35, 18.19], [-7.12, -5.33, 19.22], [-5.36, -7.12, 19.8], [-7.12, -7.13, 20.79], [-7.46, -5.36, 21.76], [-5.68, -7.16, 22.58], [-5.32, -5.35, 23.43], [-7.12, -5.38, 24.42], [-5.37, -3.56, 6.84], [-5.37, -1.77, 7.79], [-7.15, -1.77, 8.72], [-5.37, -3.56, 9.45], [-7.15, -3.56, 10.43], [-7.13, -1.78, 11.42], [-5.34, -3.56, 12.02], [-5.35, -1.78, 13.04], [-7.13, -1.78, 14.07], [-5.35, -3.56, 14.57], [-7.13, -3.56, 15.61], [-7.13, -1.78, 16.65], [-5.35, -3.56, 17.15], [-5.35, -1.78, 18.19], [-7.13, -1.74, 19.21], [-5.37, -3.54, 19.81], [-7.13, -3.58, 20.79], [-7.28, -1.77, 21.74], [-5.69, -3.56, 22.58], [-5.92, -1.76, 23.45], [-0.53, -1.73, 24.39], [-8.94, -10.69, 6.84], [-8.93, -8.9, 7.79], [-3.59, -8.9, 8.72], [-8.93, -10.69, 9.45], [-3.59, -10.69, 10.43], [-3.57, -8.91, 11.42], [-8.91, -10.69, 12.02], [-8.91, -8.91, 13.04], [-3.56, -8.91, 14.07], [-8.91, -10.69, 14.57], [-3.56, -10.69, 15.61], [-3.56, -8.91, 16.65], [-8.91, -10.69, 17.15], [-8.91, -8.91, 18.19], [-3.56, -8.88, 19.2], [-8.93, -10.68, 19.8], [-3.56, -10.7, 20.78], [-3.7, -8.91, 21.72], [-9.27, -10.72, 22.58], [-2.42, -8.91, 23.45], [-4.17, -8.89, 24.4], [-1.81, -7.12, 6.84], [-1.8, -5.34, 7.79], [-3.59, -5.34, 8.72], [-1.8, -7.12, 9.45], [-3.59, -7.13, 10.43], [-3.57, -5.35, 11.42], [-8.91, -7.13, 12.02], [-1.78, -5.35, 13.04], [-3.56, -5.35, 14.07], [-1.78, -7.13, 14.57], [-3.56, -7.13, 15.61], [-3.56, -5.35, 16.65], [-1.78, -7.13, 17.15], [-1.78, -5.35, 18.19], [-3.56, -5.33, 19.22], [-1.79, -7.1, 19.8], [-3.56, -7.11, 20.77], [-3.95, -5.33, 21.72], [-2.14, -7.1, 22.57], [-1.75, -5.34, 23.45], [-3.57, -5.3, 24.37], [-1.81, -3.56, 6.84], [-1.8, -1.77, 7.79], [-3.59, -1.77, 8.72], [-1.8, -3.56, 9.45], [-3.59, -3.56, 10.43], [-3.57, -1.78, 11.42], [-1.78, -3.56, 12.02], [-1.78, -1.78, 13.04], [-3.56, -1.78, 14.07], [-1.78, -3.56, 14.57], [-3.56, -3.56, 15.61], [-3.56, -1.78, 16.65], [-1.78, -3.56, 17.15], [-1.78, -1.78, 18.19], [-3.57, -1.78, 19.22], [-1.79, -3.55, 19.8], [-3.56, -3.56, 20.77], [-3.75, -1.79, 21.77], [-2.08, -3.57, 22.54], [-2.35, -1.79, 23.47], [-4.1, -1.79, 24.42], [-5.37, -14.25, 6.84], [-5.37, -12.47, 7.79], [-7.15, -12.47, 8.72], [-5.37, -14.25, 9.45], [-7.15, -14.26, 10.43], [-7.13, -12.47, 11.42], [-5.34, -14.26, 12.02], [-5.35, -12.47, 13.04], [-7.13, -12.47, 14.07], [-1.78, 0.0, 14.57], [-3.56, 0.0, 15.61], [-7.13, -12.47, 16.65], [-1.78, 0.0, 17.15], [-5.35, -12.47, 18.19], [-7.12, -12.45, 19.22], [-5.38, -14.24, 19.8], [-7.13, -14.24, 20.8], [-7.46, -12.46, 21.76], [-2.13, -0.01, 22.57], [-5.35, -12.46, 23.41], [-7.15, -12.44, 24.4], [-8.94, -14.25, 6.84], [-8.93, -12.47, 7.79], [-3.59, -12.47, 8.72], [-8.93, -14.25, 9.45], [-3.59, -14.26, 10.43], [-3.57, -12.47, 11.42], [-8.91, -14.26, 12.02], [-8.91, -12.47, 13.04], [-3.56, -12.47, 14.07], [-5.35, 0.0, 14.57], [0.0, 0.0, 15.61], [-3.56, -12.47, 16.65], [-5.35, 0.0, 17.15], [-8.91, -12.47, 18.19], [-3.56, -12.47, 19.22], [-8.92, -14.24, 19.8], [-3.56, -14.25, 20.76], [-3.95, -12.48, 21.73], [-9.23, -14.23, 22.55], [-8.92, -12.47, 23.48], [-3.63, -12.43, 24.41], [-5.7, -7.84, 49.16], [-6.2, -5.29, 48.17], [-1.69, -5.57, 47.05], [-4.73, -6.17, 45.03], [-7.9, -7.16, 43.98], [-7.82, -3.86, 42.89], [-6.16, -7.99, 41.0], [-6.56, -5.38, 39.96], [-2.03, -5.64, 38.87], [-4.82, -6.21, 36.98], [-7.9, -7.16, 35.94], [-7.82, -3.86, 34.85], [-6.16, -7.99, 32.96], [-6.56, -5.38, 31.92], [-2.06, -5.63, 30.84], [-4.96, -6.11, 28.96], [-7.99, -7.1, 27.91], [-1.09, -4.03, 26.79], [-8.37, -11.41, 49.16], [-8.88, -8.85, 48.17], [-4.37, -9.13, 47.05], [-7.4, -9.73, 45.03], [-3.44, -10.72, 43.98], [-3.37, -7.42, 42.89], [-8.83, -11.56, 41.0], [-9.24, -8.94, 39.96], [-4.71, -9.2, 38.87], [-7.5, -9.77, 36.98], [-3.44, -10.72, 35.94], [-3.37, -7.42, 34.85], [-8.83, -11.56, 32.96], [-9.24, -8.94, 31.92], [-4.72, -9.2, 30.83], [-7.54, -9.75, 28.93], [-3.48, -10.6, 27.8], [-3.5, -7.46, 27.0], [-0.36, -0.72, 49.16], [-4.42, -12.42, 48.17], [-7.04, -12.69, 47.05], [-10.07, -13.3, 45.03], [-2.55, -0.03, 43.98], [-6.04, -10.99, 42.89], [-0.81, -0.86, 41.0], [-4.78, -12.5, 39.96], [-7.38, -12.77, 38.87], [-10.17, -13.34, 36.98], [-2.55, -0.03, 35.94], [-6.04, -10.99, 34.85], [-0.81, -0.86, 32.96], [-4.78, -12.5, 31.92], [-7.4, -12.81, 30.85], [-10.35, -13.33, 28.71], [-2.76, -0.05, 27.55], [-6.06, -10.82, 26.8], [-3.03, -4.28, 49.16], [-3.53, -1.73, 48.17], [-6.15, -2.0, 47.05], [-2.05, -2.61, 45.03], [-5.23, -3.59, 43.98], [-5.15, -0.29, 42.89], [-3.49, -4.43, 41.0], [-3.89, -1.81, 39.96], [-6.49, -2.08, 38.87], [-2.15, -2.65, 36.98], [-5.23, -3.59, 35.94], [-5.15, -0.29, 34.85], [-3.49, -4.43, 32.96], [-3.89, -1.81, 31.92], [-6.52, -2.1, 30.86], [-2.44, -2.61, 28.76], [-5.53, -3.63, 27.62], [-5.4, -0.26, 26.62]], "relaxed_positions_A": [[-5.37, -10.69, 6.84], [-5.37, -8.9, 7.79], [-7.15, -8.9, 8.72], [-5.37, -10.69, 9.45], [-7.15, -10.69, 10.43], [-7.13, -8.91, 11.42], [-5.34, -10.69, 12.02], [-5.35, -8.91, 13.04], [-7.13, -8.91, 14.07], [-5.35, -10.69, 14.57], [-7.13, -10.69, 15.61], [-7.13, -8.91, 16.65], [-5.35, -10.69, 17.15], [-5.35, -8.91, 18.19], [-7.13, -8.91, 19.21], [-5.36, -10.68, 19.79], [-7.13, -10.7, 20.79], [-7.38, -8.91, 21.76], [-5.71, -10.65, 22.55], [-6.05, -8.92, 23.52], [-7.82, -8.86, 24.42], [-5.37, -7.12, 6.84], [-5.37, -5.34, 7.79], [-7.15, -5.34, 8.72], [-5.37, -7.12, 9.45], [-7.15, -7.13, 10.43], [-7.13, -5.35, 11.42], [-5.34, -7.13, 12.02], [-5.35, -5.35, 13.04], [-7.13, -5.35, 14.07], [-5.35, -7.13, 14.57], [-7.13, -7.13, 15.61], [-7.13, -5.35, 16.65], [-5.35, -7.13, 17.15], [-5.35, -5.35, 18.19], [-7.12, -5.35, 19.21], [-5.37, -7.14, 19.78], [-7.12, -7.14, 20.78], [-7.47, -5.37, 21.74], [-5.69, -7.17, 22.55], [-5.31, -5.36, 23.42], [-7.11, -5.44, 24.39], [-5.37, -3.56, 6.84], [-5.37, -1.77, 7.79], [-7.15, -1.77, 8.72], [-5.37, -3.56, 9.45], [-7.15, -3.56, 10.43], [-7.13, -1.78, 11.42], [-5.34, -3.56, 12.02], [-5.35, -1.78, 13.04], [-7.13, -1.78, 14.07], [-5.35, -3.56, 14.57], [-7.13, -3.56, 15.61], [-7.13, -1.78, 16.65], [-5.35, -3.56, 17.15], [-5.35, -1.78, 18.19], [-7.13, -1.75, 19.2], [-5.38, -3.55, 19.8], [-7.13, -3.58, 20.81], [-7.3, -1.77, 21.73], [-5.72, -3.57, 22.58], [-5.93, -1.77, 23.47], [-0.55, -1.75, 24.37], [-8.94, -10.69, 6.84], [-8.93, -8.9, 7.79], [-3.59, -8.9, 8.72], [-8.93, -10.69, 9.45], [-3.59, -10.69, 10.43], [-3.57, -8.91, 11.42], [-8.91, -10.69, 12.02], [-8.91, -8.91, 13.04], [-3.56, -8.91, 14.07], [-8.91, -10.69, 14.57], [-3.56, -10.69, 15.61], [-3.56, -8.91, 16.65], [-8.91, -10.69, 17.15], [-8.91, -8.91, 18.19], [-3.57, -8.9, 19.18], [-8.93, -10.7, 19.79], [-3.56, -10.72, 20.78], [-3.7, -8.91, 21.68], [-9.3, -10.73, 22.57], [-2.45, -8.9, 23.43], [-4.19, -8.89, 24.35], [-1.81, -7.12, 6.84], [-1.8, -5.34, 7.79], [-3.59, -5.34, 8.72], [-1.8, -7.12, 9.45], [-3.59, -7.13, 10.43], [-3.57, -5.35, 11.42], [-8.91, -7.13, 12.02], [-1.78, -5.35, 13.04], [-3.56, -5.35, 14.07], [-1.78, -7.13, 14.57], [-3.56, -7.13, 15.61], [-3.56, -5.35, 16.65], [-1.78, -7.13, 17.15], [-1.78, -5.35, 18.19], [-3.56, -5.34, 19.2], [-1.8, -7.12, 19.79], [-3.56, -7.12, 20.77], [-4.0, -5.33, 21.69], [-2.17, -7.09, 22.54], [-1.73, -5.35, 23.46], [-3.57, -5.3, 24.34], [-1.81, -3.56, 6.84], [-1.8, -1.77, 7.79], [-3.59, -1.77, 8.72], [-1.8, -3.56, 9.45], [-3.59, -3.56, 10.43], [-3.57, -1.78, 11.42], [-1.78, -3.56, 12.02], [-1.78, -1.78, 13.04], [-3.56, -1.78, 14.07], [-1.78, -3.56, 14.57], [-3.56, -3.56, 15.61], [-3.56, -1.78, 16.65], [-1.78, -3.56, 17.15], [-1.78, -1.78, 18.19], [-3.57, -1.8, 19.2], [-1.79, -3.56, 19.78], [-3.56, -3.56, 20.76], [-3.75, -1.8, 21.74], [-2.08, -3.59, 22.52], [-2.36, -1.8, 23.46], [-4.09, -1.83, 24.39], [-5.37, -14.25, 6.84], [-5.37, -12.47, 7.79], [-7.15, -12.47, 8.72], [-5.37, -14.25, 9.45], [-7.15, -14.26, 10.43], [-7.13, -12.47, 11.42], [-5.34, -14.26, 12.02], [-5.35, -12.47, 13.04], [-7.13, -12.47, 14.07], [-1.78, 0.0, 14.57], [-3.56, 0.0, 15.61], [-7.13, -12.47, 16.65], [-1.78, 0.0, 17.15], [-5.35, -12.47, 18.19], [-7.12, -12.47, 19.21], [-5.38, -14.26, 19.8], [-7.13, -14.24, 20.81], [-7.49, -12.46, 21.74], [-2.15, -0.01, 22.56], [-5.39, -12.46, 23.42], [-7.19, -12.43, 24.37], [-8.94, -14.25, 6.84], [-8.93, -12.47, 7.79], [-3.59, -12.47, 8.72], [-8.93, -14.25, 9.45], [-3.59, -14.26, 10.43], [-3.57, -12.47, 11.42], [-8.91, -14.26, 12.02], [-8.91, -12.47, 13.04], [-3.56, -12.47, 14.07], [-5.35, 0.0, 14.57], [0.0, 0.0, 15.61], [-3.56, -12.47, 16.65], [-5.35, 0.0, 17.15], [-8.91, -12.47, 18.19], [-3.56, -12.48, 19.2], [-8.92, -14.26, 19.79], [-3.57, -14.26, 20.77], [-3.98, -12.49, 21.72], [-9.24, -14.24, 22.54], [-8.95, -12.48, 23.49], [-3.67, -12.43, 24.38], [-5.76, -7.82, 48.96], [-6.26, -5.26, 47.98], [-1.75, -5.54, 46.85], [-4.78, -6.14, 44.84], [-7.95, -7.13, 43.78], [-7.88, -3.83, 42.7], [-6.22, -7.96, 40.81], [-6.62, -5.35, 39.76], [-2.09, -5.61, 38.68], [-4.88, -6.18, 36.79], [-7.95, -7.13, 35.74], [-7.88, -3.83, 34.66], [-6.22, -7.96, 32.77], [-6.62, -5.35, 31.73], [-2.13, -5.6, 30.65], [-4.97, -6.12, 28.88], [-7.93, -7.07, 27.9], [-1.05, -3.99, 26.79], [-8.43, -11.38, 48.96], [-8.93, -8.82, 47.98], [-4.42, -9.1, 46.85], [-7.45, -9.7, 44.84], [-3.5, -10.69, 43.78], [-3.42, -7.39, 42.7], [-8.89, -11.53, 40.81], [-9.29, -8.91, 39.76], [-4.76, -9.17, 38.68], [-7.55, -9.74, 36.79], [-3.5, -10.69, 35.74], [-3.42, -7.39, 34.66], [-8.89, -11.53, 32.77], [-9.29, -8.91, 31.73], [-4.79, -9.18, 30.66], [-7.57, -9.73, 28.86], [-3.42, -10.58, 27.8], [-3.46, -7.42, 26.96], [-0.41, -0.69, 48.96], [-4.48, -12.39, 47.98], [-7.09, -12.66, 46.85], [-10.13, -13.27, 44.84], [-2.61, -0.0, 43.78], [-6.1, -10.96, 42.7], [-0.87, -0.83, 40.81], [-4.84, -12.48, 39.76], [-7.43, -12.74, 38.68], [-10.23, -13.31, 36.79], [-2.61, -0.0, 35.74], [-6.1, -10.96, 34.66], [-0.87, -0.83, 32.77], [-4.84, -12.48, 31.73], [-7.48, -12.77, 30.68], [-10.38, -13.32, 28.67], [-2.71, 0.02, 27.56], [-6.03, -10.77, 26.77], [-3.08, -4.25, 48.96], [-3.59, -1.7, 47.98], [-6.2, -1.97, 46.85], [-2.11, -2.58, 44.84], [-5.28, -3.57, 43.78], [-5.21, -0.26, 42.7], [-3.54, -4.4, 40.81], [-3.94, -1.78, 39.76], [-6.54, -2.05, 38.68], [-2.21, -2.62, 36.79], [-5.28, -3.57, 35.74], [-5.21, -0.26, 34.66], [-3.54, -4.4, 32.77], [-3.94, -1.78, 31.73], [-6.6, -2.06, 30.67], [-2.43, -2.58, 28.72], [-5.47, -3.58, 27.64], [-5.38, -0.24, 26.61]], "largest_force_eV_per_A": 0.028}, "notes_on_the_results": {"warnings": ["The comparison with measurements had no search of the whole zone, and took every spin–orbit shift from r²SCAN, so it doesn't test how the edges of Te are found here."], "why_null": "Values of bare_ionisation_energy_eV and bare_electron_affinity_eV that aren't known to be sound are left out."}, "run_times": ["structure search with the learned potential PET-MAD and D3 (240 atoms): 925 s on 16 vCPUs (AMD EPYC).", "r²SCAN+rVV10 potentials and edges of a bulk crystal in our DFT code, 2 runs (3 to 6 atoms): 4 s each on 16 vCPUs (AMD EPYC).", "HSE06 band edges of a bulk crystal in our DFT code, 2 runs (3 to 6 atoms): 7 s each on 16 vCPUs (AMD EPYC).", "r²SCAN+rVV10 relaxation of a slab in our DFT code, 3 runs (72 to 240 atoms): 110 to 2,100 s each on 16 vCPUs (AMD EPYC, Intel Xeon).", "r²SCAN+rVV10 single point of a slab in our DFT code, 3 runs (72 to 240 atoms): 71 to 952 s each on 16 vCPUs (AMD EPYC).", "HSE06 band edges of HfO₂, at listed points and over the zone, in our DFT code (6 atoms): 7 s on 16 vCPUs (AMD EPYC).", "HSE06 band edges of Te, at listed points and over the zone, in our DFT code (3 atoms): 18 s on 16 vCPUs (AMD EPYC).", "HSE06 band edges of Te over the zone, without and with spin–orbit coupling, each started from r²SCAN, in our DFT code (3 atoms): 130 s on 16 vCPUs (Intel Xeon)."]}